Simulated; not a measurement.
{"property": "wetting of a surface by a metal: the energies of its first pseudomorphic layers", "metal": "Mo", "substrate": "bare TiN(111), ending in Ti", "series": ["Whole layers on bare TiN(111), ending in Ti, by the metal", "Whole layers of Mo, by the substrate"], "slab": "The slab was cut from the bulk crystal, with 7 atomic layers, of which 4 are Ti. The lowest 3 are held at the bulk's places. A held layer of O covers its back. Its cell has 8 atoms. This slab's lowest state is magnetic in r²SCAN+rVV10, and more weakly so in RPBE, which wasn't checked against a measurement.", "method": "Plane-wave PAW DFT, with a dipole correction, a 16×16 k-mesh and 0.15 eV of Gaussian smearing, from which the energies are extrapolated to none. r²SCAN+rVV10 (cutoff 570 eV) chose the structures. PBEsol (510 eV), rev-vdW-DF2 (510 eV) and RPBE (510 eV) relaxed those again wherever they give a value, with no wider search. All are on r²SCAN+rVV10's lattice. In the DFT code each final energy had a search for lower electronic states with collinear spins, which doesn't try every magnetic order. There is no spin–orbit, zero-point or thermal term, and no vibrations were calculated. The free atom is in each method's lowest state, which needn't be the real atom's.", "search": "Each layer has one atom in the face's smallest cell. It was relaxed from several symmetric places on each of the lowest stacks so far. Each method then relaxed the best again from a shifted start with no symmetry, while the other places may be saddles. The face's smallest cell allows nothing with a longer period, such as a slightly denser or looser layer, a dislocation, a ripple, or an alloy or antiferromagnetic order within a layer, any of which could lie lower. The clean face is unreconstructed too, which favours wetting where the real one reconstructs.", "definitions": "A layer's energy is the best stack's with it less the best without it, for each atom, over the unstrained bulk metal. If the first is negative, a whole layer is lower than large islands on this bare surface, so the metal wets it in equilibrium. If it's positive, this pseudomorphic layer alone doesn't wet.", "known_errors": "This method missed our own mark against measurements. In r²SCAN+rVV10 the first layer's sign gave the observed growth in 29 of 35 pairs, and wrongly said 'wets' in 1 and 'does not wet' in 5, while guessing that metals alone are wetted gets 29. Most of the latter misses are cobalt's. Real growth needn't be in equilibrium, and no nitride or carbide was among those pairs. On twelve of their own faces, metals' layers, which should be zero, were within 0.04 eV of it (about 1% of their cohesive energies). The smallest cell can hold a layer that isn't stable. ", "doubts": ["Some of these results are doubtful; see the notes after them."], "layers'_energies_over_the_bulk_metal_eV": {"layer 1": {"r²SCAN+rVV10": 0.7, "PBEsol": 0.73, "rev-vdW-DF2": 0.61, "RPBE": 0.53}, "layer 2": {"r²SCAN+rVV10": -0.03, "PBEsol": -0.06, "rev-vdW-DF2": -0.02, "RPBE": -0.02}, "layer 3": {"r²SCAN+rVV10": 0.48, "PBEsol": 0.49, "rev-vdW-DF2": 0.45, "RPBE": 0.41}}, "agreement_on_the_sign": {"layer 1": "all 4 methods agree", "layer 2": "too close to tell, as a value is within 0.04 eV of zero", "layer 3": "all 4 methods agree"}, "first_layer's_change_of_the_surface_energy_J_per_m2": {"r²SCAN+rVV10": 1.46, "PBEsol": 1.52, "rev-vdW-DF2": 1.26, "RPBE": 1.1}, "first_layer's_binding_against_free_atoms_eV": {"r²SCAN+rVV10": 5.28, "PBEsol": 6.39, "rev-vdW-DF2": 6.15, "RPBE": 5.12}, "free_atom's_unpaired_electrons": {"r²SCAN+rVV10": 6.0, "PBEsol": 6.0, "rev-vdW-DF2": 6.0, "RPBE": 6.0}, "bulk_metal_cohesive_energy_eV": {"r²SCAN+rVV10": 5.99, "PBEsol": 7.12, "rev-vdW-DF2": 6.76, "RPBE": 5.65}, "in_r²SCAN+rVV10": {"surface_cell_ang": [[2.587, -1.494], [0.0, 2.987]], "bulk_metal": "bcc, with a = 3.143 Å", "principal_strains_of_the_layers_percent": {"against its own bcc (110)": [16.4, -5.0], "against fcc (111) at the same volume per atom": [6.7, 6.7]}, "clean_slab": {"work_function_eV": 4.57}, "with 1 layer": {"neighbours_beneath_from_the_first_layer_up": ["2 Ti at 2.65 Å"], "top_layer's_other_places_over_this_one_eV": {"1 Ti at 2.55 Å": 0.21, "1 Ti at 2.46 Å, and straight above Ti at a depth of 2.46 Å": 0.88}, "bader_charges_from_the_first_layer_up_e": [-0.54], "Hirshfeld_moments_from_the_first_layer_up_muB": [0.0], "top_layer's_d_band_centre_within_-10_to_8_eV_of_the_Fermi_level_eV": 0.19, "work_function_eV": 4.73, "atoms_ang": ["O 0.000 0.000 2.000", "Ti 1.725 0.000 2.950", "N 0.862 1.494 4.170", "Ti 0.000 0.000 5.389", "N 1.720 0.009 6.623", "Ti 0.847 1.519 7.839", "N -0.005 0.009 9.041", "Ti 1.741 -0.029 10.265", "Mo 3.132 -2.439 12.443"]}, "with 2 layers": {"neighbours_beneath_from_the_first_layer_up": ["2 Ti at 2.74 Å", "2 Mo at 2.44 Å"], "bader_charges_from_the_first_layer_up_e": [-0.4, -0.06], "Hirshfeld_moments_from_the_first_layer_up_muB": [0.0, 0.0], "top_layer's_d_band_centre_within_-10_to_8_eV_of_the_Fermi_level_eV": -0.14, "work_function_eV": 4.27, "atoms_ang": ["O 0.000 0.000 2.000", "Ti 1.725 0.000 2.950", "N 0.862 1.494 4.170", "Ti 0.000 0.000 5.389", "N 1.723 -0.003 6.626", "Ti 0.855 1.481 7.849", "N -0.004 -0.006 9.054", "Ti 1.734 0.016 10.244", "Mo 3.158 -3.490 12.528", "Mo 4.474 -4.198 14.460"]}, "with 3 layers": {"neighbours_beneath_from_the_first_layer_up": ["2 Ti at 2.70 Å", "2 Mo at 2.64 Å", "2 Mo at 2.47 Å, and straight above Mo at a depth of 4.14 Å"], "bader_charges_from_the_first_layer_up_e": [-0.48, 0.05, -0.06], "Hirshfeld_moments_from_the_first_layer_up_muB": [0.0, 0.0, 0.0], "top_layer's_d_band_centre_within_-10_to_8_eV_of_the_Fermi_level_eV": -0.12, "work_function_eV": 4.35, "atoms_ang": ["O 0.000 0.000 2.000", "Ti 1.725 0.000 2.950", "N 0.862 1.494 4.170", "Ti 0.000 0.000 5.389", "N 1.721 -0.006 6.623", "Ti 0.852 1.477 7.847", "N -0.004 -0.006 9.051", "Ti 1.733 0.016 10.247", "Mo 3.124 -3.549 12.485", "Mo 4.450 -4.240 14.660", "Mo 5.752 -4.970 16.628"]}}, "notes_on_the_results": {"doubts": ["The clean slab is magnetic in r²SCAN+rVV10, PBEsol, rev-vdW-DF2 and RPBE, which may be an artefact, and the energies there include whatever of that magnetism the metal quenches."]}, "run_times": ["r²SCAN+rVV10 relaxation of a clean slab (8 atoms): 151 s on 16 vCPUs (AMD EPYC).", "r²SCAN+rVV10 relaxation of whole layers, with the search for lower states, in the DFT code, 31 runs (9 to 11 atoms): 74 to 2,294 s each on 8 vCPUs (AMD EPYC, Intel Xeon).", "r²SCAN+rVV10 relaxation of whole layers from a shifted start, with no symmetry, in the DFT code, 3 runs (9 to 11 atoms): 82 to 157 s each on 8 vCPUs (AMD EPYC).", "PBEsol relaxation of a clean slab (8 atoms): 11 s on 16 vCPUs (AMD EPYC).", "PBEsol relaxation of whole layers, with the search for lower states, in the DFT code, 3 runs (9 to 11 atoms): 67 to 99 s each on 8 vCPUs (AMD EPYC).", "PBEsol relaxation of whole layers from a shifted start, with no symmetry, in the DFT code, 3 runs (9 to 11 atoms): 47 to 158 s each on 8 vCPUs (AMD EPYC, Intel Xeon).", "rev-vdW-DF2 relaxation of a clean slab (8 atoms): 10 s on 16 vCPUs (AMD EPYC).", "rev-vdW-DF2 relaxation of whole layers, with the search for lower states, in the DFT code, 3 runs (9 to 11 atoms): 76 to 107 s each on 8 vCPUs (AMD EPYC).", "rev-vdW-DF2 relaxation of whole layers from a shifted start, with no symmetry, in the DFT code, 3 runs (9 to 11 atoms): 47 to 96 s each on 8 vCPUs (AMD EPYC).", "RPBE relaxation of a clean slab (8 atoms): 12 s on 16 vCPUs (AMD EPYC).", "RPBE relaxation of whole layers, with the search for lower states, in the DFT code, 3 runs (9 to 11 atoms): 78 to 113 s each on 8 vCPUs (AMD EPYC).", "RPBE relaxation of whole layers from a shifted start, with no symmetry, in the DFT code, 3 runs (9 to 11 atoms): 52 to 75 s each on 8 vCPUs (AMD EPYC).", "r²SCAN+rVV10 single point of a clean slab, with the search for lower states, in the DFT code (8 atoms): 94 s on 16 vCPUs (AMD EPYC).", "r²SCAN+rVV10 states of a free atom in the DFT code (1 atoms): 34 s on 8 vCPUs (AMD EPYC).", "r²SCAN+rVV10 relaxation of a bulk metal in the DFT code (1 atoms): 11 s on 8 vCPUs (AMD EPYC).", "PBEsol single point of a clean slab, with the search for lower states, in the DFT code (8 atoms): 49 s on 16 vCPUs (AMD EPYC).", "PBEsol states of a free atom in the DFT code (1 atoms): 13 s on 8 vCPUs (AMD EPYC).", "PBEsol relaxation of a bulk metal in the DFT code (1 atoms): 8 s on 8 vCPUs (AMD EPYC).", "rev-vdW-DF2 single point of a clean slab, with the search for lower states, in the DFT code (8 atoms): 74 s on 16 vCPUs (AMD EPYC).", "rev-vdW-DF2 states of a free atom in the DFT code (1 atoms): 24 s on 8 vCPUs (AMD EPYC).", "rev-vdW-DF2 relaxation of a bulk metal in the DFT code (1 atoms): 8 s on 8 vCPUs (AMD EPYC).", "RPBE single point of a clean slab, with the search for lower states, in the DFT code (8 atoms): 52 s on 16 vCPUs (AMD EPYC).", "RPBE states of a free atom in the DFT code (1 atoms): 12 s on 8 vCPUs (AMD EPYC).", "RPBE relaxation of a bulk metal in the DFT code (1 atoms): 7 s on 8 vCPUs (AMD EPYC)."]}